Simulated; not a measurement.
{"formula": "Ti4MnGa3", "space_group": "Pmm2", "property": "orbital make-up of the electronic states", "method": {"name": "r²SCAN, with Löwdin's projections of the states", "program": "our DFT code", "known_error": "In our tests on 61 crystals, our DFT code and VASP agreed within 0.05 eV on a centre and 1 point on a share nine times in ten, but another choice of orbitals often changes a share by 10 to 60% of itself, and typically moves a centre by 0.1 eV, or by 0.3 for an early metal's d and 0.7 for a metal's p."}, "notes": ["Our DFT code projects the states on free atoms' orbitals, made orthogonal by Löwdin's method, and our own script averages over energy, so counts and shares are approximate.", "A shell's centre is the mean energy of the middle 80% of its filled states, over all its element's atoms, and its marks are the means around their 10% and 90% points. Its count includes its share of the bonds, so a formally empty shell has one too.", "Energies are from the Fermi level, and states are counted down to −12 eV, or −17 for Ti 3d, Ga 4s and Ga 4p. A shell may have gaps between its marks, so its centre is a mean and needn't be a level. Weight in a distant band can pull a mark far out, and the centre too.", "Densities of states are of both spins, and are converged to about 5%, except beside narrow peaks and in dips. Those at the Fermi level are averaged over about 0.1 eV, so beside a steep edge they take in its tail.", "The rest of the states lies in shells that aren't named, such as most elements' outer s, or in no orbital, as between the atoms. Most metals' empty p shells aren't projected on, so their neighbours' counts and shares take in part of that weight.", "The remaining notes are on the crystal's structure and ground state.", "r²SCAN can give a metal moments that are too large, or that the real one lacks, and can choose the wrong order."], "caution": "The crystal's structure or ground state is in some doubt; see the notes after the results.", "structure": {"cell": {"a": 3.098, "b": 4.058, "c": 10.099}, "sites": [["Ti", "1a", 0, 0, 0], ["Ti", "1b", 0, 0.5, 0.3276], ["Ti", "1c", 0.5, 0, 0.5083], ["Ti", "1d", 0.5, 0.5, 0.8182], ["Mn", "1a", 0, 0, 0.7429], ["Ga", "1b", 0, 0.5, 0.5898], ["Ga", "1c", 0.5, 0, 0.2428], ["Ga", "1d", 0.5, 0.5, 0.0875]], "relaxed_in": "r²SCAN", "starting_structure": "a guess, made by putting other elements into a known structure and scaling its cell"}, "values": {"filled_shells": {"Ti 3d": {"electrons_per_atom": 2.9, "centre_eV": -1.47, "lower_mark_eV": -4.1, "upper_mark_eV": -0.3}, "Mn 3d": {"electrons_per_atom": 5.7, "centre_eV": -2.68, "lower_mark_eV": -3.7, "upper_mark_eV": -0.9}, "Ga 4s": {"electrons_per_atom": 1.1, "centre_eV": -6.91, "lower_mark_eV": -9.3, "upper_mark_eV": -3.2}, "Ga 4p": {"electrons_per_atom": 2.5, "centre_eV": -3.0, "lower_mark_eV": -6.9, "upper_mark_eV": -0.9}}, "states_at_the_fermi_level_per_eV_per_atom": 0.66, "mean_states_per_eV_per_atom_in_ranges_from_the_fermi_level": {"−1.5 to 0 eV": 0.84, "−0.3 to 0 eV": 0.7, "0 to 0.3 eV": 0.75, "0 to 1.5 eV": 0.92}, "shares_at_the_fermi_level_percent": {"Ti 3d": 73, "Mn 3d": 11, "Ga 4p": 10, "Ga 4s": 1, "the rest": 6}, "states_at_the_fermi_level_per_eV_per_atom_of_its_element": {"Ti 3d": 0.97, "Mn 3d": 0.59, "Ga 4s": 0.013, "Ga 4p": 0.17}}, "ground_state": {"method": "r²SCAN", "program": "our DFT code", "energy_above_hull_meV_per_atom": 114, "magnetic_order": "ferrimagnetic"}, "notes_on_the_results": {"notes": ["Within 1.5 eV of the Fermi level the density of states, per eV and atom and averaged over about 0.1 eV, is highest (1.15) at the upper end of that range. Within 1.5 eV of the Fermi level it is lowest (0.64) at −1.15 eV.", "The remaining notes are on the crystal's structure and ground state.", "The crystal's relaxation moved far from the starting structure.", "The crystal lies 114 meV per atom above another structure of this formula, one from our own calculations in space group I4/mcm."]}, "run_times": {"this_property": ["Our DFT code, r²SCAN single point with density of states (8 atoms, 396 k-points, 2,352-point k-mesh for the density of states, spin-polarised): 90 s on 16 vCPUs (AMD EPYC)."]}}